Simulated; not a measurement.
{"material": "P3₁21 AlAsO₄(01-12) on I4/mmm Sr₄As₂O(001)", "family": "junctions of semiconductors and insulators", "design": {"substrate": "Sr4As2O", "film": "AlAsO4", "fit": 1}, "method": "One abrupt interface between two stoichiometric slabs in vacuum, at 0 K, with the film strained to the substrate. Indices are on the axes of each space group's standard setting. Each crystal was relaxed beforehand in r²SCAN+rVV10 in VASP. The learned potential PET-MAD ranked its faces and endings, and with D3 chose the arrangement, and but for magnetic metals and some other magnets set the film's thinning and inner displacements and each slab's far face, which DFT holds as they are. r²SCAN+rVV10 in our DFT code (PAW, 480 eV, dipole correction) relaxed up to 6 Å on each side of the interface, and the same atoms of each slab alone, for up to three pairs of endings. The values are those of the pair with the highest work of separation less the cost of its two cuts, which is the potential's less what the bare slabs gain in DFT. That pair's bare film is then compared, by its shape, with a table, made once beforehand, of the substrates that this library's calculations relaxed for the same cut of its face. Here the most like of them lies clearly above the lowest in a cell that tiles this one, of those with no more paired anions. So the film is also started from that lowest slab, strained to fit, and relaxed and run in the same way as the search's. It ends 0.18 J/m² lower, so the work of separation, the film's bare levels and the dipole are that film's. The field that carries the film's band edges to the interface in the joined cell is still fitted with the search's own film. Band edges are those of the unstrained bulk crystals in HSE06, plus any spin–orbit shift, lined up by the atoms' potentials in each slab's middle, and followed to the interface along any field there. The spin–orbit shifts of Sr₄As₂O and AlAsO₄ are from r²SCAN in VASP.", "check_against_measurements": {"summary": "The valence offsets were compared with published measurements on 103 pairs, whatever face was measured, and the conduction offsets on 40, many of them derived from measured gaps. They were 0.91 and 0.93 eV off (root mean square). Half of the valence offsets were within 0.38 eV, but 19 missed by over 1 eV, and the worst by 3.9 eV. Sorted afterwards, those with a face that is said to be made neutral by a partly filled plane, or with a warning of a field, did no better than predicting no change, and those with a gap of over 6 eV were about 1.2 eV off. The work and the dipole are unchecked. About a fifth of the library was added after this comparison: most of its magnets, ordered alloys and semimetals, every crystal of over 24 atoms, and those with Pr, Nd or a noble gas.", "properties": {"valence offset": {"bar": "missed, with a mean error in a change of 0.92 eV, against a bar of 0.35 and 1.76 for predicting no change", "least_change_taken_as_resolved": "0.95 eV"}, "conduction offset": {"bar": "missed, with a mean error in a change of 0.70 eV, against a bar of 0.35 and 1.42 for predicting no change", "least_change_taken_as_resolved": "0.95 eV"}}}, "known_limit": "Our DFT code often warns that a k-mesh, which is shifted off Γ, lacks the crystal's symmetry. For 107 bulk crystals with that warning, the HSE06 gaps were within 0.1 eV of VASP's. Its effect on the slabs is untested.", "warnings": ["Nothing tests how far the two crystals would react in time, or whether this interface could be grown. Other faces, endings or oxygen contents can give very different values."], "caution": "Some of these results are doubtful; see the notes after them.", "substrate": {"formula": "Sr4As2O", "space_group": "I4/mmm", "lattice_lengths_A": [4.839, 4.839, 16.302], "face": "(001)", "cells_in_the_ending": 1, "outer_planes_before_relaxing": "Sr, As at 0.6 Å, Sr₂O at 2.8 Å", "on_the_relaxed_bare_face": "each element's outermost atom lies at a depth of 0.0 Å for Sr, 0.5 Å for As and 2.6 Å for O", "hse06_gap_eV": 1.75, "r2scan_rvv10_gap_without_spin_orbit_coupling_eV": 1.52, "spin_orbit_coupling_included": true, "bare_ionisation_energy_eV": 3.72, "bare_electron_affinity_eV": 1.97}, "film": {"formula": "AlAsO4", "space_group": "P3_121", "lattice_lengths_A": [4.959, 4.959, 11.207], "face": "(01-12)", "cells_in_the_ending": 1, "outer_planes_before_relaxing": "O₂, AlAsO₂ at 0.9 Å, AlAsO₄ at 1.4 Å, AlAsO₂ at 1.8 Å", "on_the_relaxed_bare_face": "each element's outermost atom lies at a depth of 0.0 Å for O, 1.0 Å for Al and 1.1 Å for As", "note": "The lattice lengths are the unstrained crystal's, and the bare levels the strained film's.", "hse06_gap_eV": 6.23, "r2scan_rvv10_gap_without_spin_orbit_coupling_eV": 4.91, "spin_orbit_coupling_included": true, "bare_ionisation_energy_eV": 9.33, "bare_electron_affinity_eV": 3.1}, "fit": "1 cell of AlAsO₄(01-12) on 3 of Sr₄As₂O(001), with [2-1-10] along [010], in 70.2 Å² and 171 atoms; the film is strained by +2.8% and −2.4% in the plane and +0.6% along its normal", "values": {"valence_offset_eV": -4.27, "conduction_offset_eV": 0.21, "work_of_separation_J_per_m2": 1.3, "shortest_distance_across_A": 1.95, "interface_dipole_eV": 1.34, "alignment": "straddling (type I), with the lower conduction edge in Sr₄As₂O and the higher valence edge in Sr₄As₂O"}, "standard_errors": {}, "definitions": {"valence_offset_eV": "The film's valence edge less the substrate's.", "conduction_offset_eV": "The film's conduction edge less the substrate's.", "work_of_separation_J_per_m2": "The energy to part the interface into two relaxed slabs, with the film still strained.", "shortest_distance_across_A": "The shortest distance between an atom of the substrate and one of the film.", "interface_dipole_eV": "How far joining raises the film's levels against the substrate's, from where a common vacuum level puts them."}, "search": ["the learned potential PET-MAD, with D3's dispersion, relaxed 32 placings, and has a work of separation of 1.62 J/m² for this one, against its own bare slabs", "Sr₄As₂O ends, before relaxing and in one cell of its face, in Sr, As at 0.6 Å, Sr₂O at 2.8 Å", "AlAsO₄ ends, before relaxing and in one cell of its face, in O₂, AlAsO₂ at 0.9 Å, AlAsO₄ at 1.4 Å, AlAsO₂ at 1.8 Å", "AlAsO₄ is chiral, and the search may have laid it in either hand"], "other_endings": [], "bonding": "shortest distance across 1.95 Å (O–As, the film's atom first); contacts within 1.17 times their covalent radii and 0.7 Å of both atoms' shortest: O–As 1.4 per nm² at 1.95 Å, O–Sr 10.0 per nm² at 2.37–2.87 Å, Al–As 1.4 per nm² at 2.47 Å, As–Sr 1.4 per nm² at 2.99 Å", "structure": {"cell_A": [[4.839, 0.0, 0.0], [0.0, 14.517, 0.0], [0.0, 0.0, 57.6]], "symbols": "Sr As Sr Sr O As Sr Sr As Sr Sr O As Sr Sr As Sr Sr O As Sr Sr As Sr Sr O As Sr Sr As Sr Sr O As Sr Sr As Sr Sr O As Sr Sr As Sr Sr O As Sr Sr As Sr Sr O As Sr Sr As Sr Sr O As Sr O O O O Al As O O Al As O O As Al O O O O O O O O Al As O O Al As O O As Al O O O O O O O O Al As O O Al As O O As Al O O O O O O O O Al As O O Al As O O As Al O O O O O O O O Al As O O Al As O O As Al O O O O O O O O Al As O O Al As O O As Al O O O O", "substrate_atoms": 63, "positions_from_the_learned_potential_A": [[0.0, 0.01, 7.12], [2.42, 2.41, 7.65], [2.42, 14.52, 9.85], [4.84, 2.42, 9.85], [4.84, 14.52, 9.72], [2.42, 2.42, 12.11], [4.84, 4.84, 12.72], [2.42, 2.42, 15.22], [0.0, 0.0, 15.83], [0.0, 2.42, 18.05], [2.42, 0.0, 18.05], [2.42, 2.42, 18.05], [0.0, 0.0, 20.26], [2.42, 2.42, 20.87], [0.0, 0.0, 23.37], [2.42, 2.42, 23.98], [2.44, 0.02, 26.38], [0.04, 2.39, 26.02], [0.02, 14.48, 25.89], [2.57, 2.59, 28.08], [0.01, 4.91, 28.77], [0.0, 4.85, 7.12], [2.42, 7.25, 7.65], [2.42, 4.84, 9.85], [4.84, 7.26, 9.85], [4.84, 4.84, 9.72], [2.42, 7.26, 12.11], [4.84, 9.68, 12.72], [2.42, 7.26, 15.22], [0.0, 4.84, 15.83], [0.0, 7.26, 18.05], [2.42, 4.84, 18.05], [2.42, 7.26, 18.05], [0.0, 4.84, 20.26], [2.42, 7.26, 20.87], [0.0, 4.84, 23.37], [2.42, 7.26, 23.98], [2.44, 4.82, 26.04], [4.83, 7.3, 26.17], [0.02, 4.9, 26.04], [2.38, 7.16, 28.52], [4.35, 9.71, 29.42], [0.0, 9.68, 7.12], [2.42, 12.09, 7.65], [2.42, 9.68, 9.85], [4.84, 12.1, 9.85], [4.84, 9.68, 9.72], [2.42, 12.1, 12.11], [4.84, 14.52, 12.72], [2.42, 12.1, 15.22], [0.0, 9.68, 15.83], [0.0, 12.1, 18.05], [2.42, 9.68, 18.05], [2.42, 12.1, 18.05], [0.0, 9.68, 20.26], [2.42, 12.1, 20.87], [0.0, 9.68, 23.37], [2.42, 12.1, 23.98], [2.37, 9.66, 26.16], [4.8, 12.11, 26.31], [4.78, 9.66, 25.92], [2.14, 11.81, 28.54], [0.27, 1.46, 29.68], [0.93, 11.02, 50.01], [2.22, 4.56, 50.48], [3.51, 13.43, 49.51], [0.32, 6.35, 49.51], [0.46, 2.06, 48.27], [2.01, 9.87, 49.19], [3.11, 8.61, 49.62], [1.3, 0.65, 48.96], [4.45, 11.89, 49.08], [1.4, 5.07, 49.19], [0.82, 9.09, 48.32], [3.69, 1.61, 48.72], [2.88, 0.16, 48.58], [4.51, 7.77, 48.72], [0.59, 3.75, 48.38], [3.1, 10.94, 48.47], [2.37, 5.57, 47.85], [0.37, 12.47, 47.62], [2.8, 14.34, 46.92], [4.67, 7.16, 47.06], [0.62, 1.77, 46.28], [3.01, 8.99, 46.1], [2.4, 4.99, 46.21], [4.83, 12.12, 46.03], [0.73, 10.69, 45.61], [3.27, 3.41, 45.85], [1.61, 0.26, 45.71], [3.92, 7.65, 45.66], [3.22, 11.9, 45.63], [0.86, 4.48, 45.52], [4.8, 3.11, 45.26], [2.41, 10.37, 45.27], [2.96, 6.35, 45.25], [0.56, 13.47, 45.21], [0.11, 7.97, 44.36], [2.52, 0.7, 44.3], [0.1, 2.75, 43.62], [2.53, 9.99, 43.56], [2.98, 4.5, 42.71], [0.55, 11.62, 42.67], [4.82, 7.59, 42.65], [2.38, 0.34, 42.66], [3.19, 13.44, 42.32], [0.78, 6.06, 42.29], [3.91, 3.07, 42.25], [1.53, 10.32, 42.25], [0.79, 0.07, 42.2], [3.19, 7.22, 42.17], [2.38, 5.79, 41.83], [4.83, 13.06, 41.84], [0.54, 9.03, 41.82], [2.98, 1.64, 41.79], [2.53, 10.65, 40.93], [0.1, 3.39, 40.87], [2.52, 5.43, 40.19], [0.11, 12.68, 40.13], [0.57, 7.18, 39.28], [2.96, 14.3, 39.24], [2.4, 10.28, 39.22], [4.8, 3.03, 39.23], [0.78, 1.61, 38.89], [3.2, 8.75, 38.86], [1.49, 5.75, 38.82], [3.95, 13.01, 38.82], [3.2, 2.76, 38.78], [0.77, 9.9, 38.75], [4.8, 8.48, 38.4], [2.41, 1.23, 38.41], [2.96, 11.72, 38.4], [0.56, 4.33, 38.36], [0.11, 13.34, 37.5], [2.52, 6.07, 37.44], [0.1, 8.12, 36.76], [2.53, 0.85, 36.71], [3.0, 9.81, 35.71], [0.46, 2.49, 35.85], [0.07, 12.93, 35.8], [2.3, 5.72, 35.83], [3.05, 4.26, 35.45], [0.88, 11.45, 35.25], [3.93, 8.36, 35.37], [1.48, 1.21, 35.45], [0.69, 5.46, 35.43], [3.26, 12.58, 35.31], [2.49, 11.17, 34.87], [4.72, 3.94, 35.07], [0.61, 14.38, 34.98], [2.9, 7.0, 34.92], [2.41, 1.66, 34.13], [0.16, 8.59, 33.96], [2.75, 10.78, 33.24], [4.8, 3.77, 33.33], [0.63, 12.29, 32.18], [3.2, 5.11, 31.43], [2.49, 0.9, 32.57], [0.3, 8.26, 32.35], [1.19, 6.88, 32.0], [3.48, 13.98, 32.52], [1.83, 11.13, 31.8], [4.07, 3.7, 31.84], [3.67, 8.06, 31.49], [1.0, 0.5, 31.76], [4.71, 13.61, 31.38], [2.62, 6.7, 30.98], [3.19, 2.27, 31.61], [0.93, 9.57, 31.48], [0.44, 3.64, 30.69], [2.73, 11.3, 30.29]], "relaxed_positions_A": [[0.0, 0.01, 7.12], [2.42, 2.41, 7.65], [2.42, 14.52, 9.85], [4.84, 2.42, 9.85], [4.84, 14.52, 9.72], [2.42, 2.42, 12.11], [4.84, 4.84, 12.72], [2.42, 2.42, 15.22], [0.0, 0.0, 15.83], [0.0, 2.42, 18.05], [2.42, 0.0, 18.05], [2.42, 2.42, 18.05], [0.0, 0.0, 20.26], [2.42, 2.42, 20.87], [0.0, 0.0, 23.37], [2.42, 2.42, 23.98], [2.44, 0.06, 26.31], [0.03, 2.4, 26.01], [0.02, 14.49, 25.9], [2.56, 2.6, 28.11], [0.01, 4.9, 28.75], [0.0, 4.85, 7.12], [2.42, 7.25, 7.65], [2.42, 4.84, 9.85], [4.84, 7.26, 9.85], [4.84, 4.84, 9.72], [2.42, 7.26, 12.11], [4.84, 9.68, 12.72], [2.42, 7.26, 15.22], [0.0, 4.84, 15.83], [0.0, 7.26, 18.05], [2.42, 4.84, 18.05], [2.42, 7.26, 18.05], [0.0, 4.84, 20.26], [2.42, 7.26, 20.87], [0.0, 4.84, 23.37], [2.42, 7.26, 23.98], [2.43, 4.81, 26.04], [4.82, 7.3, 26.14], [0.02, 4.9, 26.07], [2.37, 7.16, 28.53], [4.38, 9.7, 29.36], [0.0, 9.68, 7.12], [2.42, 12.09, 7.65], [2.42, 9.68, 9.85], [4.84, 12.1, 9.85], [4.84, 9.68, 9.72], [2.42, 12.1, 12.11], [4.84, 14.52, 12.72], [2.42, 12.1, 15.22], [0.0, 9.68, 15.83], [0.0, 12.1, 18.05], [2.42, 9.68, 18.05], [2.42, 12.1, 18.05], [0.0, 9.68, 20.26], [2.42, 12.1, 20.87], [0.0, 9.68, 23.37], [2.42, 12.1, 23.98], [2.36, 9.67, 26.14], [4.78, 12.12, 26.29], [4.78, 9.69, 25.96], [2.17, 11.79, 28.58], [0.24, 1.4, 29.62], [0.92, 11.0, 50.0], [2.2, 4.54, 50.47], [3.5, 13.41, 49.51], [0.3, 6.33, 49.51], [0.45, 2.04, 48.27], [1.99, 9.85, 49.18], [3.09, 8.59, 49.61], [1.29, 0.63, 48.95], [4.43, 11.87, 49.08], [1.39, 5.05, 49.18], [0.81, 9.07, 48.32], [3.68, 1.59, 48.71], [2.86, 0.14, 48.58], [4.5, 7.74, 48.72], [0.57, 3.73, 48.38], [3.08, 10.92, 48.46], [2.35, 5.54, 47.84], [0.36, 12.45, 47.62], [2.78, 14.32, 46.91], [4.66, 7.14, 47.05], [0.6, 1.75, 46.27], [2.99, 8.97, 46.09], [2.39, 4.97, 46.21], [4.81, 12.1, 46.02], [0.72, 10.67, 45.6], [3.25, 3.39, 45.85], [1.59, 0.24, 45.71], [3.91, 7.62, 45.66], [3.21, 11.88, 45.62], [0.84, 4.46, 45.51], [4.78, 3.08, 45.25], [2.39, 10.35, 45.26], [2.94, 6.33, 45.25], [0.55, 13.45, 45.21], [0.09, 7.95, 44.36], [2.5, 0.68, 44.3], [0.09, 2.73, 43.61], [2.51, 9.97, 43.56], [2.97, 4.48, 42.7], [0.53, 11.6, 42.67], [4.81, 7.57, 42.65], [2.36, 0.32, 42.66], [3.18, 13.42, 42.31], [0.77, 6.04, 42.28], [3.9, 3.05, 42.24], [1.52, 10.3, 42.24], [0.77, 0.05, 42.2], [3.18, 7.19, 42.17], [2.36, 5.77, 41.82], [4.81, 13.04, 41.84], [0.52, 9.01, 41.82], [2.97, 1.62, 41.78], [2.51, 10.63, 40.93], [0.08, 3.37, 40.87], [2.51, 5.41, 40.19], [0.09, 12.66, 40.13], [0.55, 7.16, 39.27], [2.95, 14.28, 39.24], [2.39, 10.26, 39.22], [4.78, 3.01, 39.23], [0.76, 1.59, 38.89], [3.19, 8.73, 38.85], [1.48, 5.73, 38.81], [3.94, 12.99, 38.81], [3.19, 2.74, 38.77], [0.76, 9.88, 38.74], [4.78, 8.46, 38.4], [2.39, 1.21, 38.41], [2.94, 11.7, 38.39], [0.55, 4.31, 38.35], [0.09, 13.32, 37.5], [2.5, 6.05, 37.44], [0.09, 8.1, 36.76], [2.51, 0.83, 36.7], [2.99, 9.78, 35.75], [0.46, 2.47, 35.84], [0.05, 12.9, 35.78], [2.31, 5.69, 35.82], [3.07, 4.23, 35.49], [0.86, 11.41, 35.3], [3.93, 8.35, 35.34], [1.48, 1.19, 35.43], [0.7, 5.43, 35.43], [3.24, 12.54, 35.35], [2.47, 11.13, 34.9], [4.72, 3.91, 35.03], [0.6, 14.36, 34.99], [2.91, 6.98, 34.93], [2.4, 1.64, 34.12], [0.16, 8.57, 33.95], [2.74, 10.73, 33.28], [4.78, 3.77, 33.3], [0.7, 12.3, 32.28], [3.25, 5.11, 31.37], [2.5, 0.88, 32.54], [0.3, 8.25, 32.33], [1.22, 6.88, 32.02], [3.5, 13.98, 32.56], [1.85, 11.11, 31.82], [4.08, 3.68, 31.79], [3.68, 8.05, 31.49], [1.0, 0.49, 31.75], [4.75, 13.57, 31.43], [2.62, 6.7, 30.94], [3.2, 2.25, 31.61], [0.92, 9.59, 31.49], [0.46, 3.58, 30.67], [2.79, 11.29, 30.35]], "largest_force_eV_per_A": 0.061}, "notes_on_the_results": {"warnings": ["Alone, the slab of AlAsO₄ has states deep in its gap, as a face that isn't fully reconstructed does. Its bare levels, the dipole and the work may therefore be far from a real surface's, and so may the line-up where the crystals hardly bond.", "The joined cell has rearranged, moving an atom of Sr in Sr₄As₂O by 1.5 Å, and another search could end elsewhere.", "The crystals have begun to react or mix, and the values include that. These atoms have lost at least half of their shortest bonds to their own crystal, and are bonded to the other: 1 Sr of Sr₄As₂O (from O to O).", "Alone, the slab of AlAsO₄ has rearranged, moving an atom of O by 2.2 Å. Its bare levels are that slab's, and the work is measured against it.", "The joined cell is the search's own, and wasn't started again from the lower bare film, so it may not be the lowest. A lower one would have a higher work, and could have another line-up and dipole.", "The comparison with measurements had each search's own bare slabs and joined cell, so it doesn't test a work that is found this way."]}, "run_times": ["structure search with the learned potential PET-MAD and D3 (171 atoms): 520 s on 16 vCPUs (AMD EPYC).", "r²SCAN+rVV10 potentials and edges of a bulk crystal in our DFT code, 2 runs (7 to 18 atoms): 9 to 13 s each on 16 vCPUs (Intel Xeon).", "HSE06 band edges of a bulk crystal in our DFT code, 2 runs (7 to 18 atoms): 8 to 14 s each on 16 vCPUs (AMD EPYC).", "r²SCAN+rVV10 relaxation of a slab in our DFT code, 3 runs (63 to 171 atoms): 107 to 691 s each on 16 vCPUs (Intel Xeon).", "r²SCAN+rVV10 single point of a slab in our DFT code, 3 runs (63 to 171 atoms): 73 to 367 s each on 16 vCPUs (Intel Xeon).", "r²SCAN+rVV10 relaxation of the film that starts from the table's slab in our DFT code (108 atoms): 216 s on 16 vCPUs (Intel Xeon).", "r²SCAN+rVV10 single point of the film that starts from the table's slab in our DFT code (108 atoms): 102 s on 16 vCPUs (Intel Xeon).", "HSE06 band edges of Sr₄As₂O, at listed points and over the zone, in our DFT code (7 atoms): 14 s on 16 vCPUs (AMD EPYC).", "HSE06 band edges of AlAsO₄, at listed points and over the zone, in our DFT code (18 atoms): 19 s on 16 vCPUs (AMD EPYC)."]}